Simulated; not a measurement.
{"formula": "CsPTeO5", "space_group": "P-1", "property": "effective masses", "method": {"name": "r²SCAN without spin–orbit coupling or phonons, as the bare bands' conductivity masses, averaged over each edge's carriers at 300 K", "program": "The DFT code and BoltzTraP2 26.3.1", "known_error": "We have no test on bands as narrow as its holes', whose masses depend strongly on the functional, and whose real carriers often hop as small polarons, while in our tests the electrons' masses of 12 semiconductors were 8% off HSE06's."}, "notes": ["A carrier's mass is the harmonic mean over directions.", "The distance to the next band is the least at one k-point, among the states within 0.1 eV of the edge.", "Spin–orbit coupling on its heavy atoms can change the masses markedly.", "Coordinates of k are in the reciprocal axes of the conventional cell.", "The remaining notes are on the crystal's structure and ground state.", "The gap in r²SCAN is typically 20 to 30% too narrow, by our tests."], "structure": {"cell": {"a": 6.576, "b": 7.312, "c": 7.585, "alpha": 103.03, "beta": 114.08, "gamma": 106.83}, "sites": [["Cs", "2i", 0.187, 0.0351, 0.3263], ["P", "2i", 0.3217, 0.5119, 0.1707], ["Te", "2i", 0.1806, 0.5841, 0.7502], ["O", "2i", 0.0424, 0.6716, 0.4791], ["O", "2i", 0.1059, 0.3907, 0.1966], ["O", "2i", 0.2288, 0.4088, 0.9282], ["O", "2i", 0.3992, 0.7407, 0.2386], ["O", "2i", 0.471, 0.5508, 0.7107]], "relaxed_in": "r²SCAN", "starting_structure": "a guess, made by putting other elements into another crystal's structure, and relaxing or resizing it with learned potentials"}, "values": {"electron_mass_mₑ": 2.0, "electron_masses_by_direction_mₑ": {"at 12° from [111]": 1.3, "at 7° from [11−1]": 1.8, "at 5° from [1−10]": 6.3}, "electron_density_of_states_mass_mₑ": 3.5, "effective_density_of_conduction_states_at_300_K_per_cm3": 1.6e+20, "conduction_bottom_at": "near k = (−0.14, 0.22, 0.45)", "distance_to_the_next_conduction_band_eV": 0.44, "hole_mass_mₑ": 3.1, "hole_masses_by_direction_mₑ": {"at 9° from a": 1.6, "at 15° from c": 3.6, "normal to the ac plane": 17}, "hole_density_of_states_mass_mₑ": 5.3, "effective_density_of_valence_states_at_300_K_per_cm3": 3e+20, "valence_top_at": "near k = (−0.43, 0.3, 0.34)", "distance_to_the_next_valence_band_eV": 0.0}, "ground_state": {"method": "r²SCAN", "program": "dft", "energy_above_hull_meV_per_atom": 0, "magnetic_order": "none"}, "run_times": {"this_property": ["r²SCAN single point with band energies, 5 runs (16 atoms, 36 k-points): from 8 s (bands at 106 k-points) to 18 s (bands at 267 k-points) on 16 vCPUs, summing to 62 s.", "r²SCAN single point with band energies (16 atoms, 36 k-points, bands at 2 k-points): 7 s on 4 vCPUs (AMD EPYC).", "BoltzTraP2, band interpolation and Boltzmann transport (16 atoms, 5 bands, 639 irreducible k-points): 9 s on 4 vCPUs (AMD EPYC).", "Together these used 18 vCPU-minutes."]}}